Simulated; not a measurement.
{"series": "Reactions of NbHCl4 in the gas: exchange at Nb–Cl", "what_changes": "the other molecule", "about": "These values are gathered from the members' own records, and the series may have further members that aren't given here. A pair of members is compared in the methods that have both. The methods disagree on it if two put it in opposite orders, each by more than any stated margin, and it's otherwise too close to tell if one is within that margin. Signs are counted likewise. A percentage is null where the mean size is within the margin. Agreement between methods doesn't show that they're right.", "quantities": [{"quantity": "the reaction's enthalpy at 298 K, in kJ/mol", "methods_and_checks": ["Single points in def2-TZVPD in PySCF, on ωB97X-D3(BJ) structures (or in a few cases ωB97X-V's) that the learned potential OrbMol-v2 proposed, with harmonic thermal terms. Each is one reaction of free molecules in the gas, which was listed by rule, and the pair may react faster in another way. Against measurements on small molecules, ωB97M-V missed three of our five marks. Its reaction enthalpies are off by 7 kJ/mol on average (8%) in 27 cases with no transition metal, which passed, and by 20 (24%) in 14 with one, which missed. Its 16 rates of abstraction are off threefold on average, which passed. Its 12 other rates are off twentyfold, and their changes between like cases by 106%, which missed. The worst are its only two of transition metals: Ti(NMe2)4 with NH3 is ten million times too slow, for no known reason, and Fe(CO)4 with H2, which changes spin, 20,000 times too fast. Its 20 activation energies are off by 7 kJ/mol (42%), which missed. In that order CCSD(T), which lacks that Ti case, is off by 6%, 16%, elevenfold, eightfold and 21%. Four more cases have no calculated rate. Nearly all the rates are of silanes and germanes, and none is of Mo, W, Ru, Rh or Ir, nor of an exchange between centres, a silylation, an addition to an oxo or a transfer of O."], "members": [{"member": "NbHCl4 + AlH3 → NbH2Cl3 + AlH2Cl", "ωB97M-V": -40.4, "PW6B95-D3(BJ)": -28.5, "PBE0-D3(BJ)": -29.7, "r²SCAN-D4": -23.1}, {"member": "NbHCl4 + BH3 → NbH2Cl3 + BH2Cl", "ωB97M-V": 23.8, "PW6B95-D3(BJ)": 33.2, "PBE0-D3(BJ)": 30.5, "r²SCAN-D4": 40.9}, {"member": "NbHCl4 + H2 → NbH2Cl3 + HCl", "ωB97M-V": 110.4, "PW6B95-D3(BJ)": 124.9, "PBE0-D3(BJ)": 119.8, "r²SCAN-D4": 136.0}, {"member": "NbHCl4 + SiH4 → NbH2Cl3 + SiH3Cl", "ωB97M-V": 35.9, "PW6B95-D3(BJ)": 48.8, "PBE0-D3(BJ)": 46.7, "r²SCAN-D4": 57.0}], "agreement": {"margin": 4.0, "all methods": {"on_each_member's_sign": {"agree": 4, "disagree": 0}, "on_each_pair's_order": {"agree": 6, "disagree": 0}}, "PW6B95-D3(BJ) against ωB97M-V": {"on_each_member's_sign": {"agree": 4, "disagree": 0}, "on_each_pair's_order": {"agree": 6, "disagree": 0}, "mean_difference": 12.2, "mean_absolute_difference_as_percent_of_the_mean_size": 23.1, "mean_absolute_difference_in_changes_between_members_as_percent_of_their_mean_size": 3.5}, "PBE0-D3(BJ) against ωB97M-V": {"on_each_member's_sign": {"agree": 4, "disagree": 0}, "on_each_pair's_order": {"agree": 6, "disagree": 0}, "mean_difference": 9.4, "mean_absolute_difference_as_percent_of_the_mean_size": 17.9, "mean_absolute_difference_in_changes_between_members_as_percent_of_their_mean_size": 2.9}, "r²SCAN-D4 against ωB97M-V": {"on_each_member's_sign": {"agree": 4, "disagree": 0}, "on_each_pair's_order": {"agree": 6, "disagree": 0}, "mean_difference": 20.3, "mean_absolute_difference_as_percent_of_the_mean_size": 38.5, "mean_absolute_difference_in_changes_between_members_as_percent_of_their_mean_size": 6.3}}}, {"quantity": "the enthalpy of the fastest path's highest saddle over the free reactants at 298 K, in kJ/mol", "methods_and_checks": ["Single points in def2-TZVPD in PySCF, on ωB97X-D3(BJ) structures (or in a few cases ωB97X-V's) that the learned potential OrbMol-v2 proposed, with harmonic thermal terms. Each is one reaction of free molecules in the gas, which was listed by rule, and the pair may react faster in another way. Against measurements on small molecules, ωB97M-V missed three of our five marks. Its reaction enthalpies are off by 7 kJ/mol on average (8%) in 27 cases with no transition metal, which passed, and by 20 (24%) in 14 with one, which missed. Its 16 rates of abstraction are off threefold on average, which passed. Its 12 other rates are off twentyfold, and their changes between like cases by 106%, which missed. The worst are its only two of transition metals: Ti(NMe2)4 with NH3 is ten million times too slow, for no known reason, and Fe(CO)4 with H2, which changes spin, 20,000 times too fast. Its 20 activation energies are off by 7 kJ/mol (42%), which missed. In that order CCSD(T), which lacks that Ti case, is off by 6%, 16%, elevenfold, eightfold and 21%. Four more cases have no calculated rate. Nearly all the rates are of silanes and germanes, and none is of Mo, W, Ru, Rh or Ir, nor of an exchange between centres, a silylation, an addition to an oxo or a transfer of O."], "members": [{"member": "NbHCl4 + H2 → NbH2Cl3 + HCl", "ωB97M-V": 123.5, "PW6B95-D3(BJ)": 127.7, "PBE0-D3(BJ)": 116.3, "r²SCAN-D4": 122.8}, {"member": "NbHCl4 + SiH4 → NbH2Cl3 + SiH3Cl", "ωB97M-V": 79.2, "PW6B95-D3(BJ)": 75.9, "PBE0-D3(BJ)": 74.8, "r²SCAN-D4": 84.5}], "agreement": {"margin": 4.0, "all methods": {"on_each_member's_sign": {"agree": 2, "disagree": 0}, "on_each_pair's_order": {"agree": 1, "disagree": 0}}, "PW6B95-D3(BJ) against ωB97M-V": {"on_each_member's_sign": {"agree": 2, "disagree": 0}, "on_each_pair's_order": {"agree": 1, "disagree": 0}, "mean_difference": 0.45, "mean_absolute_difference_as_percent_of_the_mean_size": 3.7, "mean_absolute_difference_in_changes_between_members_as_percent_of_their_mean_size": 16.9}, "PBE0-D3(BJ) against ωB97M-V": {"on_each_member's_sign": {"agree": 2, "disagree": 0}, "on_each_pair's_order": {"agree": 1, "disagree": 0}, "mean_difference": -5.8, "mean_absolute_difference_as_percent_of_the_mean_size": 5.7, "mean_absolute_difference_in_changes_between_members_as_percent_of_their_mean_size": 6.3}, "r²SCAN-D4 against ωB97M-V": {"on_each_member's_sign": {"agree": 2, "disagree": 0}, "on_each_pair's_order": {"agree": 1, "disagree": 0}, "mean_difference": 2.3, "mean_absolute_difference_as_percent_of_the_mean_size": 3.0, "mean_absolute_difference_in_changes_between_members_as_percent_of_their_mean_size": 13.5}}}]}